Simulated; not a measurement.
{"formula": "TiMo6", "space_group": "R-3m", "property": "Bader charges", "method": {"name": "r²SCAN, with Bader's analysis of the density", "program": "our DFT code", "known_error": "In our tests on over 100 crystals, our DFT code's and VASP's mean charges of an element differed by 0.01 e in the median, and by about 0.3 e at most, in perchlorates, where our DFT code's match a calculation with all the electrons."}, "notes": ["Sites are numbered by element in the order of the structure's list, and are given only where an element's atoms differ by 0.05 e or more.", "A Bader charge is not an oxidation state: in a salt it's usually smaller, and in an alloy it also counts how the atoms share the space.", "Our own script averages the atoms' charges, and gives any maximum of the density on a bond between two like atoms of a non-metal or metalloid to those atoms.", "Electrons between the atoms, as in an electride, count as an atom's unless the density has a maximum there."], "structure": {"cell": {"a": 4.447, "c": 19.139}, "sites": [["Ti", "3a", 0, 0, 0], ["Mo", "6c", 0, 0, 0.1445], ["Mo", "6c", 0, 0, 0.2844], ["Mo", "6c", 0, 0, 0.4269]], "relaxed_in": "r²SCAN", "starting_structure": "a guess, made by putting other elements into another crystal's structure, and relaxing or resizing it with learned potentials"}, "values": {"mean_charges_e": {"Ti": 1.21, "Mo": -0.2}, "charges_of_unlike_sites_e": {"Mo1": -0.12, "Mo2": -0.35, "Mo3": -0.13}, "mean_basin_volumes_Å3": {"Ti": 9.9, "Mo": 16.6}}, "ground_state": {"method": "r²SCAN", "program": "our DFT code", "energy_above_hull_meV_per_atom": 2, "magnetic_order": "none"}, "run_times": {"this_property": ["Our DFT code, r²SCAN single point with Bader charges (7 atoms, 864 k-points): 21 s on 4 vCPUs (AMD EPYC)."]}}